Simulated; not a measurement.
{"series": "Thermal ALD on IrAl(110) with Al(C2H5)3", "what_changes": "the metal's precursor", "about": "These values are gathered from the members' own records, and the series may have further members that aren't given here. A pair of members is compared in the methods that have both. The methods disagree on it if two put it in opposite orders, each by more than any stated margin, and it's otherwise too close to tell if one is within that margin. Signs are counted likewise. A percentage is null where the mean size is within the margin. Agreement between methods doesn't show that they're right.", "quantities": [{"quantity": "the lowest temperature at which the precursor by itself goes on depositing its metal, or a carbide, nitride, oxide or phosphide of it, in K", "methods_and_checks": ["Our own mean-field simulations of thermal ALD on one face of the film, every 25 °C from 50 to 650 °C, with rate constants from plane-wave DFT: rev-vdW-DF2's structures and vibrations, and each functional's single points. Doses are 10 Pa of the precursor for 2 s and 100 Pa of each co-reactant for 10 s. optB88-vdW is close kin to rev-vdW-DF2, and RPBE has no dispersion, which can give a molecule a false barrier to landing. The model has only the film's own surface and buries free carbon only where a quantity says so, so it can miss the decomposition that ends a real window. It assumes that by-products never return, so that an uphill cycle can run, that a dose of Si or B limits itself, and that just one layer of a compound film can react in a cycle, and mixes freely. It also assumes that H and a co-reactant's own species don't crowd the precursor's, though in DFT's layers they do. Many windows rest on that, so a note gives rev-vdW-DF2's value with shared crowding where it differs. Each cycle has its own list of steps, whose choice can change a carbon-bearing precursor's growth hundreds of times, and decide whether there is any. A full layer can jam, since a step's products need their whole size in it, which can give a false lack of growth. Growth can be very sensitive to those sizes: making one residue 7% smaller cut one cycle's a hundredfold, and giving fragments that differ only in H their own sizes, in place of one, moved some onsets by over 200 K, in several functionals alike. Growth counts as the film's where it's near its composition, the precursor doesn't go on depositing with its residues, and no one foreign solid stays favoured, with over one atom a nm² of its foreign elements on the face, through all the doses (in unlimited growth, the precursor's) of the last cycle, or of most of the last ones where they swing. One usually is after some dose, so a real film may be impure. Growth doesn't count as self-limited where a longer dose of the precursor, or of a co-reactant with Al or Zn, was found to raise the deposit steeply, to several layers. All four functionals put every checked deposition from a halide, a carbonyl or RuO4 too far uphill, by about half of its enthalpy's mean size, so a lack of growth, or etching, may be false even where they agree. This model missed our pass mark against published processes (70% of each outcome right, and temperatures within 50 K, better than guessing their median and 75% in order). So did an earlier version, whose cases guided its changes. It ran at its own doses, on flat faces, and is fitted to no case, but wasn't built blind to any. Growth counted, self-limited or not, at any temperature that the paper tried, unless one foreign solid stayed favoured. The figures are rev-vdW-DF2's. Its new cases are too few for a pass. Of 6 processes that grew the metal, it grew it in 3, but all of those are just old cases with one more dose. In 6 that grew an oxide or a nitride, it grew no metal, but nothing else either. For 7 precursors, its temperatures of decomposition were a mean 219 K from the published ones (42% of the absolute temperature; +162 K with its sign), or 120 K (23%; +40 K) if their carbon can become graphite, against 85 K for guessing their median. Many of the published ones are only upper bounds, and one is disputed. On the old cases, which are no test of the changes, it grew the metal in 19 of the 24 that did (RPBE in 4, and rev-vdW-DF2 in 2 if every adsorbate crowds every other), and wrongly in 3 of the 11 that didn't. It was off by 78 K (16%; +58 K) in 18 lowest reported temperatures of growth, against 47 K for guessing, and by 267 K (50%; +255 K) in 8 of decomposition, or 126 K (24%; +37 K) with graphite, against 86 K. Temperatures outside 50 to 650 °C count as those ends, and without graphite 9 of the 15 precursors didn't decompose below 650 °C. Most of the processes that grew the metal burn the ligands of Ru, Rh or Ir, and none confirms the model's growth from a chloride, or of a silicide or an aluminide. The model also missed our pass mark on published processes for Co, Cu, Ni, Pt, W and four nitrides, with no silicide or aluminide among them. They were listed beforehand, but the model was then changed after runs on closely related cycles, and a few weren't calculated. In rev-vdW-DF2 it grew the metal in 13 of 15 that did (7 if every adsorbate crowds every other, and 4 in RPBE), though two of those were only a Cu precursor's own decomposition. The count stayed at 13 until more of nitrogen's steps were added, which made it 14, but that came after these results had been seen, so the gain is no test. It grew the metal in just 2 of 12 more that had been set aside as poorer tests. It grew a conducting nitride in 2 of 10 that did, and only from 450 °C. Of 28 that gave an oxide, another nitride or nothing, it wrongly grew the conductor in 11 (4 with that crowding), and nothing in 14. With O₂ or O₃ as the only co-reactant, all 12 processes of Co, Cu, Ni and W really gave oxides, but it gave the metal in 7. It was off by a mean 122 K (23% of the absolute temperature; +89 K with its sign) in 11 lowest reported temperatures of growth, most of all on the nitrides, against 79 K for guessing their median. In 11 temperatures of decomposition, many only bounds and none on Cu or Ni, it was off by 264 K (51%; +264 K), or 135 K (26%; +84 K) with graphite, against 66 K. Those figures count as 650 °C the 2 that didn't grow below that, and the 7 that didn't decompose (1 with graphite)."], "members": [{"member": "Ir(C2H4)2Cp", "note": "No temperature can be given in rev-vdW-DF2, r²SCAN+rVV10, optB88-vdW and RPBE. The precursor's carbon has no sink in the model's main runs, so any that stays shuts the face, and limits the growth by assumption. A lack of deposition by the precursor alone, or a window's upper end, is therefore no sign that it's stable. In the other limit, if its carbon can also become graphite with no barrier, which may be too easy, the precursor alone first goes on depositing at 425 °C in rev-vdW-DF2. Only bare C atoms and chains become graphite, so any other fragments can jam the face, and delay that by over 100 K."}, {"member": "Ir(CH2CHCH2)(CO)3", "note": "No temperature can be given in rev-vdW-DF2. Any metal from the precursor by itself grows at this compound face's rates, though it would soon cover the face, so such growth may be false. The precursor's carbon has no sink in the model's main runs, so any that stays shuts the face, and limits the growth by assumption. A lack of deposition by the precursor alone, or a window's upper end, is therefore no sign that it's stable. In the other limit, if its carbon can also become graphite with no barrier, which may be too easy, the precursor alone first goes on depositing at 275 °C in rev-vdW-DF2. Only bare C atoms and chains become graphite, so any other fragments can jam the face, and delay that by over 100 K.", "r²SCAN+rVV10": 698.0, "optB88-vdW": 598.0, "RPBE": 598.0}, {"member": "Ir(CH2CHCH2)3", "note": "No temperature can be given in rev-vdW-DF2, r²SCAN+rVV10, optB88-vdW and RPBE. The precursor's carbon has no sink in the model's main runs, so any that stays shuts the face, and limits the growth by assumption. A lack of deposition by the precursor alone, or a window's upper end, is therefore no sign that it's stable. In the other limit, if its carbon can also become graphite with no barrier, which may be too easy, the precursor alone first goes on depositing at 275 °C in rev-vdW-DF2. Only bare C atoms and chains become graphite, so any other fragments can jam the face, and delay that by over 100 K."}, {"member": "Ir(EtCp)(cod)", "note": "No temperature can be given in rev-vdW-DF2, r²SCAN+rVV10, optB88-vdW and RPBE. The precursor's carbon has no sink in the model's main runs, so any that stays shuts the face, and limits the growth by assumption. A lack of deposition by the precursor alone, or a window's upper end, is therefore no sign that it's stable. In the other limit, if its carbon can also become graphite with no barrier, which may be too easy, the precursor alone first goes on depositing at 400 °C in rev-vdW-DF2. Only bare C atoms and chains become graphite, so any other fragments can jam the face, and delay that by over 100 K."}, {"member": "Ir(Me-amd)(CO)2", "note": "Any metal from the precursor by itself grows at this compound face's rates, though it would soon cover the face, so such growth may be false. As the precursor lands, a ligand already lets go of much of its hold on the metal, so its binding includes that, and its first barriers aren't those of the whole molecule. Whether a search finds such a form is partly chance, and can make similar precursors' binding differ by over 2 eV. The precursor's carbon has no sink in the model's main runs, so any that stays shuts the face, and limits the growth by assumption. A lack of deposition by the precursor alone, or a window's upper end, is therefore no sign that it's stable. In the other limit, if its carbon can also become graphite with no barrier, which may be too easy, the precursor alone first goes on depositing at 125 °C in rev-vdW-DF2. Only bare C atoms and chains become graphite, so any other fragments can jam the face, and delay that by over 100 K.", "rev-vdW-DF2": 398.0, "r²SCAN+rVV10": 423.0, "optB88-vdW": 398.0, "RPBE": 423.0}, {"member": "Ir(acac)(CO)2", "note": "No temperature can be given in rev-vdW-DF2, r²SCAN+rVV10 and optB88-vdW. Any metal from the precursor by itself grows at this compound face's rates, though it would soon cover the face, so such growth may be false. The precursor's carbon has no sink in the model's main runs, so any that stays shuts the face, and limits the growth by assumption. A lack of deposition by the precursor alone, or a window's upper end, is therefore no sign that it's stable. In the other limit, if its carbon can also become graphite with no barrier, which may be too easy, the precursor alone still stops up to 650 °C in rev-vdW-DF2. Other residues, or fragments that don't reach bare C, can still shut the face, so that is no sign of stability either.", "RPBE": 898.0}, {"member": "Ir(acac)3", "note": "No temperature can be given in rev-vdW-DF2, r²SCAN+rVV10, optB88-vdW and RPBE. The precursor's carbon has no sink in the model's main runs, so any that stays shuts the face, and limits the growth by assumption. A lack of deposition by the precursor alone, or a window's upper end, is therefore no sign that it's stable. In the other limit, if its carbon can also become graphite with no barrier, which may be too easy, the precursor alone still stops up to 650 °C in rev-vdW-DF2. Other residues, or fragments that don't reach bare C, can still shut the face, so that is no sign of stability either."}, {"member": "IrCl(CO)3", "note": "Any metal from the precursor by itself grows at this compound face's rates, though it would soon cover the face, so such growth may be false. The precursor's carbon has no sink in the model's main runs, so any that stays shuts the face, and limits the growth by assumption. A lack of deposition by the precursor alone, or a window's upper end, is therefore no sign that it's stable. In the other limit, if its carbon can also become graphite with no barrier, which may be too easy, the precursor alone first goes on depositing at 250 °C in rev-vdW-DF2. Only bare C atoms and chains become graphite, so any other fragments can jam the face, and delay that by over 100 K. IrCl3 (which is assumed to be as volatile as IrI3) leaves as fast as its vapour pressure in the model allows at 575 to 650 °C in r²SCAN+rVV10. That rate is an upper bound, and the pressure can be several powers of ten off, so any etching, onset or end of growth there is unsure. Near or below the simulated amounts of Cl*, DFT's layers rebuild the face or react, so their saturation is unsure, and a real face may go on reacting.", "rev-vdW-DF2": 523.0, "r²SCAN+rVV10": 523.0, "optB88-vdW": 548.0, "RPBE": 473.0}, {"member": "IrCp(CO)2", "note": "No temperature can be given in rev-vdW-DF2, r²SCAN+rVV10, optB88-vdW and RPBE. The precursor's carbon has no sink in the model's main runs, so any that stays shuts the face, and limits the growth by assumption. A lack of deposition by the precursor alone, or a window's upper end, is therefore no sign that it's stable. In the other limit, if its carbon can also become graphite with no barrier, which may be too easy, the precursor alone first goes on depositing at 475 °C in rev-vdW-DF2. Only bare C atoms and chains become graphite, so any other fragments can jam the face, and delay that by over 100 K."}, {"member": "IrF6", "note": "None up to 923 K in rev-vdW-DF2, r²SCAN+rVV10, optB88-vdW and RPBE. AlF3 leaves as fast as its vapour pressure in the model allows at 375 °C in rev-vdW-DF2; 500 to 525 °C in r²SCAN+rVV10; 425 °C in optB88-vdW; 150 °C in RPBE. That rate is an upper bound, and the pressure can be several powers of ten off, so any etching, onset or end of growth there is unsure. Near or below the simulated amounts of F*, DFT's layers rebuild the face or react, so their saturation is unsure, and a real face may go on reacting."}, {"member": "IrH(PF3)4", "note": "None up to 923 K in rev-vdW-DF2, r²SCAN+rVV10, optB88-vdW and RPBE. AlF3 leaves as fast as its vapour pressure in the model allows at 500 to 525 °C in r²SCAN+rVV10; 425 °C in optB88-vdW. That rate is an upper bound, and the pressure can be several powers of ten off, so any etching, onset or end of growth there is unsure."}], "agreement": {"all methods but RPBE": {"on_each_member's_sign": {"agree": 3, "disagree": 0}, "on_each_pair's_order": {"agree": 3, "disagree": 0}}, "all methods": {"on_each_member's_sign": {"agree": 3, "disagree": 0}, "on_each_pair's_order": {"agree": 3, "disagree": 0}}, "optB88-vdW against r²SCAN+rVV10": {"on_each_member's_sign": {"agree": 3, "disagree": 0}, "on_each_pair's_order": {"agree": 3, "disagree": 0}, "mean_difference": -33.3, "mean_absolute_difference_as_percent_of_the_mean_size": 9.1, "mean_absolute_difference_in_changes_between_members_as_percent_of_their_mean_size": 45.5}, "rev-vdW-DF2 against r²SCAN+rVV10": {"on_each_member's_sign": {"agree": 2, "disagree": 0}, "on_each_pair's_order": {"agree": 1, "disagree": 0}, "mean_difference": -12.5, "mean_absolute_difference_as_percent_of_the_mean_size": 2.6}, "RPBE against r²SCAN+rVV10": {"on_each_member's_sign": {"agree": 3, "disagree": 0}, "on_each_pair's_order": {"agree": 3, "disagree": 0}, "mean_difference": -50.0, "mean_absolute_difference_as_percent_of_the_mean_size": 9.1, "mean_absolute_difference_in_changes_between_members_as_percent_of_their_mean_size": 36.4}}}, {"quantity": "the lowest temperature at which one dose of the precursor by itself leaves a C atom a nm² in broken ligands, in K", "methods_and_checks": ["Our own mean-field simulations of thermal ALD on one face of the film, every 25 °C from 50 to 650 °C, with rate constants from plane-wave DFT: rev-vdW-DF2's structures and vibrations, and each functional's single points. Doses are 10 Pa of the precursor for 2 s and 100 Pa of each co-reactant for 10 s. optB88-vdW is close kin to rev-vdW-DF2, and RPBE has no dispersion, which can give a molecule a false barrier to landing. The model has only the film's own surface and buries free carbon only where a quantity says so, so it can miss the decomposition that ends a real window. It assumes that by-products never return, so that an uphill cycle can run, that a dose of Si or B limits itself, and that just one layer of a compound film can react in a cycle, and mixes freely. It also assumes that H and a co-reactant's own species don't crowd the precursor's, though in DFT's layers they do. Many windows rest on that, so a note gives rev-vdW-DF2's value with shared crowding where it differs. Each cycle has its own list of steps, whose choice can change a carbon-bearing precursor's growth hundreds of times, and decide whether there is any. A full layer can jam, since a step's products need their whole size in it, which can give a false lack of growth. Growth can be very sensitive to those sizes: making one residue 7% smaller cut one cycle's a hundredfold, and giving fragments that differ only in H their own sizes, in place of one, moved some onsets by over 200 K, in several functionals alike. Growth counts as the film's where it's near its composition, the precursor doesn't go on depositing with its residues, and no one foreign solid stays favoured, with over one atom a nm² of its foreign elements on the face, through all the doses (in unlimited growth, the precursor's) of the last cycle, or of most of the last ones where they swing. One usually is after some dose, so a real film may be impure. Growth doesn't count as self-limited where a longer dose of the precursor, or of a co-reactant with Al or Zn, was found to raise the deposit steeply, to several layers. All four functionals put every checked deposition from a halide, a carbonyl or RuO4 too far uphill, by about half of its enthalpy's mean size, so a lack of growth, or etching, may be false even where they agree. This model missed our pass mark against published processes (70% of each outcome right, and temperatures within 50 K, better than guessing their median and 75% in order). So did an earlier version, whose cases guided its changes. It ran at its own doses, on flat faces, and is fitted to no case, but wasn't built blind to any. Growth counted, self-limited or not, at any temperature that the paper tried, unless one foreign solid stayed favoured. The figures are rev-vdW-DF2's. Its new cases are too few for a pass. Of 6 processes that grew the metal, it grew it in 3, but all of those are just old cases with one more dose. In 6 that grew an oxide or a nitride, it grew no metal, but nothing else either. For 7 precursors, its temperatures of decomposition were a mean 219 K from the published ones (42% of the absolute temperature; +162 K with its sign), or 120 K (23%; +40 K) if their carbon can become graphite, against 85 K for guessing their median. Many of the published ones are only upper bounds, and one is disputed. On the old cases, which are no test of the changes, it grew the metal in 19 of the 24 that did (RPBE in 4, and rev-vdW-DF2 in 2 if every adsorbate crowds every other), and wrongly in 3 of the 11 that didn't. It was off by 78 K (16%; +58 K) in 18 lowest reported temperatures of growth, against 47 K for guessing, and by 267 K (50%; +255 K) in 8 of decomposition, or 126 K (24%; +37 K) with graphite, against 86 K. Temperatures outside 50 to 650 °C count as those ends, and without graphite 9 of the 15 precursors didn't decompose below 650 °C. Most of the processes that grew the metal burn the ligands of Ru, Rh or Ir, and none confirms the model's growth from a chloride, or of a silicide or an aluminide. The model also missed our pass mark on published processes for Co, Cu, Ni, Pt, W and four nitrides, with no silicide or aluminide among them. They were listed beforehand, but the model was then changed after runs on closely related cycles, and a few weren't calculated. In rev-vdW-DF2 it grew the metal in 13 of 15 that did (7 if every adsorbate crowds every other, and 4 in RPBE), though two of those were only a Cu precursor's own decomposition. The count stayed at 13 until more of nitrogen's steps were added, which made it 14, but that came after these results had been seen, so the gain is no test. It grew the metal in just 2 of 12 more that had been set aside as poorer tests. It grew a conducting nitride in 2 of 10 that did, and only from 450 °C. Of 28 that gave an oxide, another nitride or nothing, it wrongly grew the conductor in 11 (4 with that crowding), and nothing in 14. With O₂ or O₃ as the only co-reactant, all 12 processes of Co, Cu, Ni and W really gave oxides, but it gave the metal in 7. It was off by a mean 122 K (23% of the absolute temperature; +89 K with its sign) in 11 lowest reported temperatures of growth, most of all on the nitrides, against 79 K for guessing their median. In 11 temperatures of decomposition, many only bounds and none on Cu or Ni, it was off by 264 K (51%; +264 K), or 135 K (26%; +84 K) with graphite, against 66 K. Those figures count as 650 °C the 2 that didn't grow below that, and the 7 that didn't decompose (1 with graphite)."], "members": [{"member": "Ir(C2H4)2Cp", "note": "None up to 923 K in RPBE. Perhaps lower in rev-vdW-DF2, r²SCAN+rVV10 and optB88-vdW. The precursor's carbon has no sink in the model's main runs, so any that stays shuts the face, and limits the growth by assumption. A lack of deposition by the precursor alone, or a window's upper end, is therefore no sign that it's stable. In the other limit, if its carbon can also become graphite with no barrier, which may be too easy, the precursor alone first goes on depositing at 425 °C in rev-vdW-DF2. Only bare C atoms and chains become graphite, so any other fragments can jam the face, and delay that by over 100 K."}, {"member": "Ir(CH2CHCH2)(CO)3", "note": "Perhaps lower in rev-vdW-DF2, r²SCAN+rVV10 and RPBE. With shared crowding, 398 K. Any metal from the precursor by itself grows at this compound face's rates, though it would soon cover the face, so such growth may be false. The precursor's carbon has no sink in the model's main runs, so any that stays shuts the face, and limits the growth by assumption. A lack of deposition by the precursor alone, or a window's upper end, is therefore no sign that it's stable. In the other limit, if its carbon can also become graphite with no barrier, which may be too easy, the precursor alone first goes on depositing at 275 °C in rev-vdW-DF2. Only bare C atoms and chains become graphite, so any other fragments can jam the face, and delay that by over 100 K.", "optB88-vdW": 398.0}, {"member": "Ir(CH2CHCH2)3", "note": "None up to 923 K in RPBE. Perhaps lower in rev-vdW-DF2, r²SCAN+rVV10 and optB88-vdW. The precursor's carbon has no sink in the model's main runs, so any that stays shuts the face, and limits the growth by assumption. A lack of deposition by the precursor alone, or a window's upper end, is therefore no sign that it's stable. In the other limit, if its carbon can also become graphite with no barrier, which may be too easy, the precursor alone first goes on depositing at 275 °C in rev-vdW-DF2. Only bare C atoms and chains become graphite, so any other fragments can jam the face, and delay that by over 100 K."}, {"member": "Ir(EtCp)(cod)", "note": "None up to 923 K in RPBE. Perhaps lower in rev-vdW-DF2, r²SCAN+rVV10 and optB88-vdW. The precursor's carbon has no sink in the model's main runs, so any that stays shuts the face, and limits the growth by assumption. A lack of deposition by the precursor alone, or a window's upper end, is therefore no sign that it's stable. In the other limit, if its carbon can also become graphite with no barrier, which may be too easy, the precursor alone first goes on depositing at 400 °C in rev-vdW-DF2. Only bare C atoms and chains become graphite, so any other fragments can jam the face, and delay that by over 100 K."}, {"member": "Ir(Me-amd)(CO)2", "note": "None up to 923 K in RPBE. Perhaps lower in rev-vdW-DF2, r²SCAN+rVV10 and optB88-vdW. Any metal from the precursor by itself grows at this compound face's rates, though it would soon cover the face, so such growth may be false. As the precursor lands, a ligand already lets go of much of its hold on the metal, so its binding includes that, and its first barriers aren't those of the whole molecule. Whether a search finds such a form is partly chance, and can make similar precursors' binding differ by over 2 eV. The precursor's carbon has no sink in the model's main runs, so any that stays shuts the face, and limits the growth by assumption. A lack of deposition by the precursor alone, or a window's upper end, is therefore no sign that it's stable. In the other limit, if its carbon can also become graphite with no barrier, which may be too easy, the precursor alone first goes on depositing at 125 °C in rev-vdW-DF2. Only bare C atoms and chains become graphite, so any other fragments can jam the face, and delay that by over 100 K."}, {"member": "Ir(acac)(CO)2", "note": "Perhaps lower in rev-vdW-DF2, r²SCAN+rVV10, optB88-vdW and RPBE. Any metal from the precursor by itself grows at this compound face's rates, though it would soon cover the face, so such growth may be false. The precursor's carbon has no sink in the model's main runs, so any that stays shuts the face, and limits the growth by assumption. A lack of deposition by the precursor alone, or a window's upper end, is therefore no sign that it's stable. In the other limit, if its carbon can also become graphite with no barrier, which may be too easy, the precursor alone still stops up to 650 °C in rev-vdW-DF2. Other residues, or fragments that don't reach bare C, can still shut the face, so that is no sign of stability either."}, {"member": "Ir(acac)3", "note": "None up to 923 K in RPBE. Perhaps lower in rev-vdW-DF2, r²SCAN+rVV10 and optB88-vdW. The precursor's carbon has no sink in the model's main runs, so any that stays shuts the face, and limits the growth by assumption. A lack of deposition by the precursor alone, or a window's upper end, is therefore no sign that it's stable. In the other limit, if its carbon can also become graphite with no barrier, which may be too easy, the precursor alone still stops up to 650 °C in rev-vdW-DF2. Other residues, or fragments that don't reach bare C, can still shut the face, so that is no sign of stability either."}, {"member": "IrCl(CO)3", "note": "None up to 923 K in rev-vdW-DF2, r²SCAN+rVV10, optB88-vdW and RPBE. Any metal from the precursor by itself grows at this compound face's rates, though it would soon cover the face, so such growth may be false. The precursor's carbon has no sink in the model's main runs, so any that stays shuts the face, and limits the growth by assumption. A lack of deposition by the precursor alone, or a window's upper end, is therefore no sign that it's stable. In the other limit, if its carbon can also become graphite with no barrier, which may be too easy, the precursor alone first goes on depositing at 250 °C in rev-vdW-DF2. Only bare C atoms and chains become graphite, so any other fragments can jam the face, and delay that by over 100 K. IrCl3 (which is assumed to be as volatile as IrI3) leaves as fast as its vapour pressure in the model allows at 575 to 650 °C in r²SCAN+rVV10. That rate is an upper bound, and the pressure can be several powers of ten off, so any etching, onset or end of growth there is unsure. Near or below the simulated amounts of Cl*, DFT's layers rebuild the face or react, so their saturation is unsure, and a real face may go on reacting."}, {"member": "IrCp(CO)2", "note": "Perhaps lower in rev-vdW-DF2, r²SCAN+rVV10 and optB88-vdW. The precursor's carbon has no sink in the model's main runs, so any that stays shuts the face, and limits the growth by assumption. A lack of deposition by the precursor alone, or a window's upper end, is therefore no sign that it's stable. In the other limit, if its carbon can also become graphite with no barrier, which may be too easy, the precursor alone first goes on depositing at 475 °C in rev-vdW-DF2. Only bare C atoms and chains become graphite, so any other fragments can jam the face, and delay that by over 100 K.", "RPBE": 473.0}]}, {"quantity": "the lowest temperature at which the precursor by itself goes on depositing if its carbon can also become graphite with no barrier, in K", "methods_and_checks": ["Our own mean-field simulations of thermal ALD on one face of the film, every 25 °C from 50 to 650 °C, with rate constants from plane-wave DFT: rev-vdW-DF2's structures and vibrations, and each functional's single points. Doses are 10 Pa of the precursor for 2 s and 100 Pa of each co-reactant for 10 s. optB88-vdW is close kin to rev-vdW-DF2, and RPBE has no dispersion, which can give a molecule a false barrier to landing. The model has only the film's own surface and buries free carbon only where a quantity says so, so it can miss the decomposition that ends a real window. It assumes that by-products never return, so that an uphill cycle can run, that a dose of Si or B limits itself, and that just one layer of a compound film can react in a cycle, and mixes freely. It also assumes that H and a co-reactant's own species don't crowd the precursor's, though in DFT's layers they do. Many windows rest on that, so a note gives rev-vdW-DF2's value with shared crowding where it differs. Each cycle has its own list of steps, whose choice can change a carbon-bearing precursor's growth hundreds of times, and decide whether there is any. A full layer can jam, since a step's products need their whole size in it, which can give a false lack of growth. Growth can be very sensitive to those sizes: making one residue 7% smaller cut one cycle's a hundredfold, and giving fragments that differ only in H their own sizes, in place of one, moved some onsets by over 200 K, in several functionals alike. Growth counts as the film's where it's near its composition, the precursor doesn't go on depositing with its residues, and no one foreign solid stays favoured, with over one atom a nm² of its foreign elements on the face, through all the doses (in unlimited growth, the precursor's) of the last cycle, or of most of the last ones where they swing. One usually is after some dose, so a real film may be impure. Growth doesn't count as self-limited where a longer dose of the precursor, or of a co-reactant with Al or Zn, was found to raise the deposit steeply, to several layers. All four functionals put every checked deposition from a halide, a carbonyl or RuO4 too far uphill, by about half of its enthalpy's mean size, so a lack of growth, or etching, may be false even where they agree. This model missed our pass mark against published processes (70% of each outcome right, and temperatures within 50 K, better than guessing their median and 75% in order). So did an earlier version, whose cases guided its changes. It ran at its own doses, on flat faces, and is fitted to no case, but wasn't built blind to any. Growth counted, self-limited or not, at any temperature that the paper tried, unless one foreign solid stayed favoured. The figures are rev-vdW-DF2's. Its new cases are too few for a pass. Of 6 processes that grew the metal, it grew it in 3, but all of those are just old cases with one more dose. In 6 that grew an oxide or a nitride, it grew no metal, but nothing else either. For 7 precursors, its temperatures of decomposition were a mean 219 K from the published ones (42% of the absolute temperature; +162 K with its sign), or 120 K (23%; +40 K) if their carbon can become graphite, against 85 K for guessing their median. Many of the published ones are only upper bounds, and one is disputed. On the old cases, which are no test of the changes, it grew the metal in 19 of the 24 that did (RPBE in 4, and rev-vdW-DF2 in 2 if every adsorbate crowds every other), and wrongly in 3 of the 11 that didn't. It was off by 78 K (16%; +58 K) in 18 lowest reported temperatures of growth, against 47 K for guessing, and by 267 K (50%; +255 K) in 8 of decomposition, or 126 K (24%; +37 K) with graphite, against 86 K. Temperatures outside 50 to 650 °C count as those ends, and without graphite 9 of the 15 precursors didn't decompose below 650 °C. Most of the processes that grew the metal burn the ligands of Ru, Rh or Ir, and none confirms the model's growth from a chloride, or of a silicide or an aluminide. The model also missed our pass mark on published processes for Co, Cu, Ni, Pt, W and four nitrides, with no silicide or aluminide among them. They were listed beforehand, but the model was then changed after runs on closely related cycles, and a few weren't calculated. In rev-vdW-DF2 it grew the metal in 13 of 15 that did (7 if every adsorbate crowds every other, and 4 in RPBE), though two of those were only a Cu precursor's own decomposition. The count stayed at 13 until more of nitrogen's steps were added, which made it 14, but that came after these results had been seen, so the gain is no test. It grew the metal in just 2 of 12 more that had been set aside as poorer tests. It grew a conducting nitride in 2 of 10 that did, and only from 450 °C. Of 28 that gave an oxide, another nitride or nothing, it wrongly grew the conductor in 11 (4 with that crowding), and nothing in 14. With O₂ or O₃ as the only co-reactant, all 12 processes of Co, Cu, Ni and W really gave oxides, but it gave the metal in 7. It was off by a mean 122 K (23% of the absolute temperature; +89 K with its sign) in 11 lowest reported temperatures of growth, most of all on the nitrides, against 79 K for guessing their median. In 11 temperatures of decomposition, many only bounds and none on Cu or Ni, it was off by 264 K (51%; +264 K), or 135 K (26%; +84 K) with graphite, against 66 K. Those figures count as 650 °C the 2 that didn't grow below that, and the 7 that didn't decompose (1 with graphite)."], "members": [{"member": "Ir(C2H4)2Cp", "note": "No temperature can be given in RPBE. The precursor's carbon has no sink in the model's main runs, so any that stays shuts the face, and limits the growth by assumption. A lack of deposition by the precursor alone, or a window's upper end, is therefore no sign that it's stable. In the other limit, if its carbon can also become graphite with no barrier, which may be too easy, the precursor alone first goes on depositing at 425 °C in rev-vdW-DF2. Only bare C atoms and chains become graphite, so any other fragments can jam the face, and delay that by over 100 K.", "rev-vdW-DF2": 698.0, "r²SCAN+rVV10": 723.0, "optB88-vdW": 698.0}, {"member": "Ir(CH2CHCH2)(CO)3", "note": "With shared crowding, 573 K. Any metal from the precursor by itself grows at this compound face's rates, though it would soon cover the face, so such growth may be false. The precursor's carbon has no sink in the model's main runs, so any that stays shuts the face, and limits the growth by assumption. A lack of deposition by the precursor alone, or a window's upper end, is therefore no sign that it's stable. In the other limit, if its carbon can also become graphite with no barrier, which may be too easy, the precursor alone first goes on depositing at 275 °C in rev-vdW-DF2. Only bare C atoms and chains become graphite, so any other fragments can jam the face, and delay that by over 100 K.", "rev-vdW-DF2": 548.0, "r²SCAN+rVV10": 573.0, "optB88-vdW": 598.0, "RPBE": 598.0}, {"member": "Ir(CH2CHCH2)3", "note": "No temperature can be given in RPBE. With shared crowding, 573 K. The precursor's carbon has no sink in the model's main runs, so any that stays shuts the face, and limits the growth by assumption. A lack of deposition by the precursor alone, or a window's upper end, is therefore no sign that it's stable. In the other limit, if its carbon can also become graphite with no barrier, which may be too easy, the precursor alone first goes on depositing at 275 °C in rev-vdW-DF2. Only bare C atoms and chains become graphite, so any other fragments can jam the face, and delay that by over 100 K.", "rev-vdW-DF2": 548.0, "r²SCAN+rVV10": 548.0, "optB88-vdW": 573.0}, {"member": "Ir(EtCp)(cod)", "note": "No temperature can be given in RPBE. The precursor's carbon has no sink in the model's main runs, so any that stays shuts the face, and limits the growth by assumption. A lack of deposition by the precursor alone, or a window's upper end, is therefore no sign that it's stable. In the other limit, if its carbon can also become graphite with no barrier, which may be too easy, the precursor alone first goes on depositing at 400 °C in rev-vdW-DF2. Only bare C atoms and chains become graphite, so any other fragments can jam the face, and delay that by over 100 K.", "rev-vdW-DF2": 673.0, "r²SCAN+rVV10": 723.0, "optB88-vdW": 673.0}, {"member": "Ir(Me-amd)(CO)2", "note": "Any metal from the precursor by itself grows at this compound face's rates, though it would soon cover the face, so such growth may be false. As the precursor lands, a ligand already lets go of much of its hold on the metal, so its binding includes that, and its first barriers aren't those of the whole molecule. Whether a search finds such a form is partly chance, and can make similar precursors' binding differ by over 2 eV. The precursor's carbon has no sink in the model's main runs, so any that stays shuts the face, and limits the growth by assumption. A lack of deposition by the precursor alone, or a window's upper end, is therefore no sign that it's stable. In the other limit, if its carbon can also become graphite with no barrier, which may be too easy, the precursor alone first goes on depositing at 125 °C in rev-vdW-DF2. Only bare C atoms and chains become graphite, so any other fragments can jam the face, and delay that by over 100 K.", "rev-vdW-DF2": 398.0, "r²SCAN+rVV10": 423.0, "optB88-vdW": 398.0, "RPBE": 423.0}, {"member": "Ir(acac)(CO)2", "note": "No temperature can be given in rev-vdW-DF2, r²SCAN+rVV10, optB88-vdW and RPBE. Any metal from the precursor by itself grows at this compound face's rates, though it would soon cover the face, so such growth may be false. The precursor's carbon has no sink in the model's main runs, so any that stays shuts the face, and limits the growth by assumption. A lack of deposition by the precursor alone, or a window's upper end, is therefore no sign that it's stable. In the other limit, if its carbon can also become graphite with no barrier, which may be too easy, the precursor alone still stops up to 650 °C in rev-vdW-DF2. Other residues, or fragments that don't reach bare C, can still shut the face, so that is no sign of stability either."}, {"member": "Ir(acac)3", "note": "No temperature can be given in rev-vdW-DF2, r²SCAN+rVV10, optB88-vdW and RPBE. The precursor's carbon has no sink in the model's main runs, so any that stays shuts the face, and limits the growth by assumption. A lack of deposition by the precursor alone, or a window's upper end, is therefore no sign that it's stable. In the other limit, if its carbon can also become graphite with no barrier, which may be too easy, the precursor alone still stops up to 650 °C in rev-vdW-DF2. Other residues, or fragments that don't reach bare C, can still shut the face, so that is no sign of stability either."}, {"member": "IrCl(CO)3", "note": "Any metal from the precursor by itself grows at this compound face's rates, though it would soon cover the face, so such growth may be false. The precursor's carbon has no sink in the model's main runs, so any that stays shuts the face, and limits the growth by assumption. A lack of deposition by the precursor alone, or a window's upper end, is therefore no sign that it's stable. In the other limit, if its carbon can also become graphite with no barrier, which may be too easy, the precursor alone first goes on depositing at 250 °C in rev-vdW-DF2. Only bare C atoms and chains become graphite, so any other fragments can jam the face, and delay that by over 100 K. IrCl3 (which is assumed to be as volatile as IrI3) leaves as fast as its vapour pressure in the model allows at 575 to 650 °C in r²SCAN+rVV10. That rate is an upper bound, and the pressure can be several powers of ten off, so any etching, onset or end of growth there is unsure. Near or below the simulated amounts of Cl*, DFT's layers rebuild the face or react, so their saturation is unsure, and a real face may go on reacting.", "rev-vdW-DF2": 523.0, "r²SCAN+rVV10": 523.0, "optB88-vdW": 548.0, "RPBE": 473.0}, {"member": "IrCp(CO)2", "note": "With shared crowding, 723 K. The precursor's carbon has no sink in the model's main runs, so any that stays shuts the face, and limits the growth by assumption. A lack of deposition by the precursor alone, or a window's upper end, is therefore no sign that it's stable. In the other limit, if its carbon can also become graphite with no barrier, which may be too easy, the precursor alone first goes on depositing at 475 °C in rev-vdW-DF2. Only bare C atoms and chains become graphite, so any other fragments can jam the face, and delay that by over 100 K.", "rev-vdW-DF2": 748.0, "r²SCAN+rVV10": 773.0, "optB88-vdW": 723.0, "RPBE": 698.0}], "agreement": {"all methods but RPBE": {"on_each_member's_sign": {"agree": 7, "disagree": 0}, "on_each_pair's_order": {"agree": 16, "disagree": 0, "too_close_to_tell": 5}}, "all methods": {"on_each_member's_sign": {"agree": 7, "disagree": 0}, "on_each_pair's_order": {"agree": 16, "disagree": 0, "too_close_to_tell": 5}}, "r²SCAN+rVV10 against rev-vdW-DF2": {"on_each_member's_sign": {"agree": 7, "disagree": 0}, "on_each_pair's_order": {"agree": 17, "disagree": 0, "too_close_to_tell": 4}, "mean_difference": 21.4, "mean_absolute_difference_as_percent_of_the_mean_size": 3.6, "mean_absolute_difference_in_changes_between_members_as_percent_of_their_mean_size": 13.1}, "optB88-vdW against rev-vdW-DF2": {"on_each_member's_sign": {"agree": 7, "disagree": 0}, "on_each_pair's_order": {"agree": 16, "disagree": 0, "too_close_to_tell": 5}, "mean_difference": 10.7, "mean_absolute_difference_as_percent_of_the_mean_size": 3.0, "mean_absolute_difference_in_changes_between_members_as_percent_of_their_mean_size": 19.7}, "RPBE against rev-vdW-DF2": {"on_each_member's_sign": {"agree": 4, "disagree": 0}, "on_each_pair's_order": {"agree": 5, "disagree": 0, "too_close_to_tell": 1}, "mean_difference": -6.25, "mean_absolute_difference_as_percent_of_the_mean_size": 7.9, "mean_absolute_difference_in_changes_between_members_as_percent_of_their_mean_size": 34.9}}}, {"quantity": "the width of the film's window of self-limited growth up to 400 °C, in K (25 for each temperature in it)", "methods_and_checks": ["Our own mean-field simulations of thermal ALD on one face of the film, every 25 °C from 50 to 650 °C, with rate constants from plane-wave DFT: rev-vdW-DF2's structures and vibrations, and each functional's single points. Doses are 10 Pa of the precursor for 2 s and 100 Pa of each co-reactant for 10 s. optB88-vdW is close kin to rev-vdW-DF2, and RPBE has no dispersion, which can give a molecule a false barrier to landing. The model has only the film's own surface and buries free carbon only where a quantity says so, so it can miss the decomposition that ends a real window. It assumes that by-products never return, so that an uphill cycle can run, that a dose of Si or B limits itself, and that just one layer of a compound film can react in a cycle, and mixes freely. It also assumes that H and a co-reactant's own species don't crowd the precursor's, though in DFT's layers they do. Many windows rest on that, so a note gives rev-vdW-DF2's value with shared crowding where it differs. Each cycle has its own list of steps, whose choice can change a carbon-bearing precursor's growth hundreds of times, and decide whether there is any. A full layer can jam, since a step's products need their whole size in it, which can give a false lack of growth. Growth can be very sensitive to those sizes: making one residue 7% smaller cut one cycle's a hundredfold, and giving fragments that differ only in H their own sizes, in place of one, moved some onsets by over 200 K, in several functionals alike. Growth counts as the film's where it's near its composition, the precursor doesn't go on depositing with its residues, and no one foreign solid stays favoured, with over one atom a nm² of its foreign elements on the face, through all the doses (in unlimited growth, the precursor's) of the last cycle, or of most of the last ones where they swing. One usually is after some dose, so a real film may be impure. Growth doesn't count as self-limited where a longer dose of the precursor, or of a co-reactant with Al or Zn, was found to raise the deposit steeply, to several layers. All four functionals put every checked deposition from a halide, a carbonyl or RuO4 too far uphill, by about half of its enthalpy's mean size, so a lack of growth, or etching, may be false even where they agree. This model missed our pass mark against published processes (70% of each outcome right, and temperatures within 50 K, better than guessing their median and 75% in order). So did an earlier version, whose cases guided its changes. It ran at its own doses, on flat faces, and is fitted to no case, but wasn't built blind to any. Growth counted, self-limited or not, at any temperature that the paper tried, unless one foreign solid stayed favoured. The figures are rev-vdW-DF2's. Its new cases are too few for a pass. Of 6 processes that grew the metal, it grew it in 3, but all of those are just old cases with one more dose. In 6 that grew an oxide or a nitride, it grew no metal, but nothing else either. For 7 precursors, its temperatures of decomposition were a mean 219 K from the published ones (42% of the absolute temperature; +162 K with its sign), or 120 K (23%; +40 K) if their carbon can become graphite, against 85 K for guessing their median. Many of the published ones are only upper bounds, and one is disputed. On the old cases, which are no test of the changes, it grew the metal in 19 of the 24 that did (RPBE in 4, and rev-vdW-DF2 in 2 if every adsorbate crowds every other), and wrongly in 3 of the 11 that didn't. It was off by 78 K (16%; +58 K) in 18 lowest reported temperatures of growth, against 47 K for guessing, and by 267 K (50%; +255 K) in 8 of decomposition, or 126 K (24%; +37 K) with graphite, against 86 K. Temperatures outside 50 to 650 °C count as those ends, and without graphite 9 of the 15 precursors didn't decompose below 650 °C. Most of the processes that grew the metal burn the ligands of Ru, Rh or Ir, and none confirms the model's growth from a chloride, or of a silicide or an aluminide. The model also missed our pass mark on published processes for Co, Cu, Ni, Pt, W and four nitrides, with no silicide or aluminide among them. They were listed beforehand, but the model was then changed after runs on closely related cycles, and a few weren't calculated. In rev-vdW-DF2 it grew the metal in 13 of 15 that did (7 if every adsorbate crowds every other, and 4 in RPBE), though two of those were only a Cu precursor's own decomposition. The count stayed at 13 until more of nitrogen's steps were added, which made it 14, but that came after these results had been seen, so the gain is no test. It grew the metal in just 2 of 12 more that had been set aside as poorer tests. It grew a conducting nitride in 2 of 10 that did, and only from 450 °C. Of 28 that gave an oxide, another nitride or nothing, it wrongly grew the conductor in 11 (4 with that crowding), and nothing in 14. With O₂ or O₃ as the only co-reactant, all 12 processes of Co, Cu, Ni and W really gave oxides, but it gave the metal in 7. It was off by a mean 122 K (23% of the absolute temperature; +89 K with its sign) in 11 lowest reported temperatures of growth, most of all on the nitrides, against 79 K for guessing their median. In 11 temperatures of decomposition, many only bounds and none on Cu or Ni, it was off by 264 K (51%; +264 K), or 135 K (26%; +84 K) with graphite, against 66 K. Those figures count as 650 °C the 2 that didn't grow below that, and the 7 that didn't decompose (1 with graphite)."], "members": [{"member": "Ir(C2H4)2Cp", "note": "The precursor's carbon has no sink in the model's main runs, so any that stays shuts the face, and limits the growth by assumption. A lack of deposition by the precursor alone, or a window's upper end, is therefore no sign that it's stable. In the other limit, if its carbon can also become graphite with no barrier, which may be too easy, the precursor alone first goes on depositing at 425 °C in rev-vdW-DF2. Only bare C atoms and chains become graphite, so any other fragments can jam the face, and delay that by over 100 K.", "rev-vdW-DF2": 0.0, "r²SCAN+rVV10": 0.0, "optB88-vdW": 0.0, "RPBE": 0.0}, {"member": "Ir(CH2CHCH2)(CO)3", "note": "Any metal from the precursor by itself grows at this compound face's rates, though it would soon cover the face, so such growth may be false. The precursor's carbon has no sink in the model's main runs, so any that stays shuts the face, and limits the growth by assumption. A lack of deposition by the precursor alone, or a window's upper end, is therefore no sign that it's stable. In the other limit, if its carbon can also become graphite with no barrier, which may be too easy, the precursor alone first goes on depositing at 275 °C in rev-vdW-DF2. Only bare C atoms and chains become graphite, so any other fragments can jam the face, and delay that by over 100 K.", "rev-vdW-DF2": 0.0, "r²SCAN+rVV10": 0.0, "optB88-vdW": 0.0, "RPBE": 0.0}, {"member": "Ir(CH2CHCH2)3", "note": "The precursor's carbon has no sink in the model's main runs, so any that stays shuts the face, and limits the growth by assumption. A lack of deposition by the precursor alone, or a window's upper end, is therefore no sign that it's stable. In the other limit, if its carbon can also become graphite with no barrier, which may be too easy, the precursor alone first goes on depositing at 275 °C in rev-vdW-DF2. Only bare C atoms and chains become graphite, so any other fragments can jam the face, and delay that by over 100 K.", "rev-vdW-DF2": 0.0, "r²SCAN+rVV10": 0.0, "optB88-vdW": 0.0, "RPBE": 0.0}, {"member": "Ir(EtCp)(cod)", "note": "The precursor's carbon has no sink in the model's main runs, so any that stays shuts the face, and limits the growth by assumption. A lack of deposition by the precursor alone, or a window's upper end, is therefore no sign that it's stable. In the other limit, if its carbon can also become graphite with no barrier, which may be too easy, the precursor alone first goes on depositing at 400 °C in rev-vdW-DF2. Only bare C atoms and chains become graphite, so any other fragments can jam the face, and delay that by over 100 K.", "rev-vdW-DF2": 0.0, "r²SCAN+rVV10": 0.0, "optB88-vdW": 0.0, "RPBE": 0.0}, {"member": "Ir(Me-amd)(CO)2", "note": "Any metal from the precursor by itself grows at this compound face's rates, though it would soon cover the face, so such growth may be false. As the precursor lands, a ligand already lets go of much of its hold on the metal, so its binding includes that, and its first barriers aren't those of the whole molecule. Whether a search finds such a form is partly chance, and can make similar precursors' binding differ by over 2 eV. The precursor's carbon has no sink in the model's main runs, so any that stays shuts the face, and limits the growth by assumption. A lack of deposition by the precursor alone, or a window's upper end, is therefore no sign that it's stable. In the other limit, if its carbon can also become graphite with no barrier, which may be too easy, the precursor alone first goes on depositing at 125 °C in rev-vdW-DF2. Only bare C atoms and chains become graphite, so any other fragments can jam the face, and delay that by over 100 K.", "rev-vdW-DF2": 0.0, "r²SCAN+rVV10": 0.0, "optB88-vdW": 0.0, "RPBE": 0.0}, {"member": "Ir(acac)(CO)2", "note": "Any metal from the precursor by itself grows at this compound face's rates, though it would soon cover the face, so such growth may be false. The precursor's carbon has no sink in the model's main runs, so any that stays shuts the face, and limits the growth by assumption. A lack of deposition by the precursor alone, or a window's upper end, is therefore no sign that it's stable. In the other limit, if its carbon can also become graphite with no barrier, which may be too easy, the precursor alone still stops up to 650 °C in rev-vdW-DF2. Other residues, or fragments that don't reach bare C, can still shut the face, so that is no sign of stability either.", "rev-vdW-DF2": 0.0, "r²SCAN+rVV10": 0.0, "optB88-vdW": 0.0, "RPBE": 0.0}, {"member": "Ir(acac)3", "note": "The precursor's carbon has no sink in the model's main runs, so any that stays shuts the face, and limits the growth by assumption. A lack of deposition by the precursor alone, or a window's upper end, is therefore no sign that it's stable. In the other limit, if its carbon can also become graphite with no barrier, which may be too easy, the precursor alone still stops up to 650 °C in rev-vdW-DF2. Other residues, or fragments that don't reach bare C, can still shut the face, so that is no sign of stability either.", "rev-vdW-DF2": 0.0, "r²SCAN+rVV10": 0.0, "optB88-vdW": 0.0, "RPBE": 0.0}, {"member": "IrCl(CO)3", "note": "With shared crowding, 0 K. Any metal from the precursor by itself grows at this compound face's rates, though it would soon cover the face, so such growth may be false. The precursor's carbon has no sink in the model's main runs, so any that stays shuts the face, and limits the growth by assumption. A lack of deposition by the precursor alone, or a window's upper end, is therefore no sign that it's stable. In the other limit, if its carbon can also become graphite with no barrier, which may be too easy, the precursor alone first goes on depositing at 250 °C in rev-vdW-DF2. Only bare C atoms and chains become graphite, so any other fragments can jam the face, and delay that by over 100 K. IrCl3 (which is assumed to be as volatile as IrI3) leaves as fast as its vapour pressure in the model allows at 575 to 650 °C in r²SCAN+rVV10. That rate is an upper bound, and the pressure can be several powers of ten off, so any etching, onset or end of growth there is unsure. At 325 °C in rev-vdW-DF2 the cycles don't settle, but swing, and their mean is given. Such swings need the model's uniform layer, and may not be real. In rev-vdW-DF2 at 200 and 300 to 375 °C a dose converts or removes nearly all of the main solid in the one layer within reach, so with a deeper reach it might go on. Near or below the simulated amounts of Cl*, DFT's layers rebuild the face or react, so their saturation is unsure, and a real face may go on reacting.", "r²SCAN+rVV10": 0.0, "optB88-vdW": 0.0, "RPBE": 0.0}, {"member": "IrCp(CO)2", "note": "The precursor's carbon has no sink in the model's main runs, so any that stays shuts the face, and limits the growth by assumption. A lack of deposition by the precursor alone, or a window's upper end, is therefore no sign that it's stable. In the other limit, if its carbon can also become graphite with no barrier, which may be too easy, the precursor alone first goes on depositing at 475 °C in rev-vdW-DF2. Only bare C atoms and chains become graphite, so any other fragments can jam the face, and delay that by over 100 K.", "rev-vdW-DF2": 0.0, "r²SCAN+rVV10": 0.0, "optB88-vdW": 0.0, "RPBE": 0.0}, {"member": "IrF6", "note": "AlF3 leaves as fast as its vapour pressure in the model allows at 375 to 475 °C in rev-vdW-DF2; 500 to 650 °C in r²SCAN+rVV10; 400 to 450 °C in optB88-vdW; 150 °C in RPBE. That rate is an upper bound, and the pressure can be several powers of ten off, so any etching, onset or end of growth there is unsure. Growth counts as self-limited at 650 °C in r²SCAN+rVV10, but may not be saturated, since at up to 100 K less the deposit rises steeply with a longer dose. At 400 °C in optB88-vdW, where no growth is given, Ir starts to deposit within 200 more cycles, though perhaps not as the pure film. A functional was run so long at one temperature at most, so growth may start late at others too. At 375 to 400 °C in rev-vdW-DF2 the cycles don't settle, but swing, and their mean is given. Such swings need the model's uniform layer, and may not be real. In rev-vdW-DF2 at 375 °C a dose converts or removes nearly all of the main solid in the one layer within reach, so with a deeper reach it might go on. Near or below the simulated amounts of F*, DFT's layers rebuild the face or react, so their saturation is unsure, and a real face may go on reacting.", "rev-vdW-DF2": 0.0, "r²SCAN+rVV10": 0.0, "optB88-vdW": 0.0, "RPBE": 0.0}, {"member": "IrH(PF3)4", "note": "AlF3 leaves as fast as its vapour pressure in the model allows at 500 to 525 °C in r²SCAN+rVV10; 425 °C in optB88-vdW. That rate is an upper bound, and the pressure can be several powers of ten off, so any etching, onset or end of growth there is unsure.", "rev-vdW-DF2": 0.0, "r²SCAN+rVV10": 0.0, "optB88-vdW": 0.0, "RPBE": 0.0}]}]}